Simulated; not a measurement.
{"title": "Ordered monolayers of R–CH=CH₂ (R = octyl) on diamond(111), with one H on each top C atom", "method": "Plane-wave PAW DFT in VASP 6.6.1, at 0 K with no vibrations. rev-vdW-DF2 relaxed the structures, and r²SCAN+rVV10, optB88-vdW and BEEF-vdW are single points on those. The three vdW-DFs use VASP's recommended PAW datasets at 500 eV, and r²SCAN+rVV10 harder ones at 600 eV. The single points have real-space projectors, a dipole correction and on a metal a finer mesh of k-points than the relaxations. Smearing is Gaussian, of 0.15 eV on a metal and otherwise 0.03, and energies are extrapolated to none. At each density, rigid molecules with extended chains were packed from random starts, the learned potential PET-MAD-S with D3 relaxed and varied the best of those, and DFT relaxed the lowest few. The free molecule is the lowest of up to four conformers, with its chain extended.", "known_errors": "This kind of calculation missed our marks against measured monolayers, each of which was compared at its measured density, or else at the one with the lowest energy per molecule. For 33 layers the change of work function was off by 0.5 to 0.6 eV (69 to 87%, by the functional), mostly too negative, which is about as poor as guessing one value. Only 8 of those were measured from a clean face, and there rev-vdW-DF2 was off by 0.4 eV (56%). The tilts of 22 were off by 23° (109%), mostly too large. The thicknesses of 13 were off by 18%, and the densities of 18 by 19%, both mostly too small. The energies are unchecked. A second, harder search of 55 random layers found a packing over 0.1 eV lower for 3 of them, by up to 0.3 eV (16%). It moved their changes of work function, which depend strongly on the packing, by about 0.14 eV (12%) on average, and by up to 1.6 eV. Finer k-points moved 16 layers' energies by at most 0.02 eV (0.3% on average). The layer is a perfect crystal with at most three molecules in its cell, on a flat face. So small a cell can space the heads unevenly, which overstates a layer's crowding. A real layer has disordered chains, domains and pinholes, and may rebuild the face, as thiolates do on Cu, Ag and Au by binding adatoms. The search started from the stated form of the head, with acidic protons free to move, so another form may be lower. No barrier to forming the layer, or to its falling apart, was calculated. The energies leave out the entropy that a gas loses on binding, and any solvent, so they don't by themselves say which density forms. ", "face": {"name": "diamond(111), with one H on each top C atom", "made": "The slab was cut from the bulk crystal, with 3 bilayers and an H-capped back. The lowest bilayer and its H are held. It keeps the lattice constants of r²SCAN+rVV10, and was relaxed again in each layer's own cell."}, "molecule": {"formula": "C₁₀H₂₀", "smiles": "C=CCCCCCCCC", "R": "octyl"}, "equation": "C–H* + R–CH=CH₂ → C–CH₂CH₂R*", "notation": "* marks what is on the face, and a negative energy is downhill from the clean face and the gas. A tilt is from the face's normal, and the thickness runs from the clean face's highest atom to each molecule's highest, both other than H, and is averaged over the cell's molecules. The change of work function is that of the vacuum level over the face, against that under the slab. It leaves out band bending.", "layers": [{"molecules_per_nm²": 5.21, "area_per_molecule_Å²": 19.2, "molecules_in_the_cell": 2, "k_points": "2×4", "energy_of_the_equation_per_molecule_eV": {"rev-vdW-DF2": -0.95, "r²SCAN+rVV10": -1.03, "optB88-vdW": -1.22, "BEEF-vdW": -0.43}, "energy_per_area_in_rev-vdW-DF2_eV_per_nm²": -5.0, "change_of_work_function_eV": {"rev-vdW-DF2": -0.43, "r²SCAN+rVV10": -0.38, "optB88-vdW": -0.4, "BEEF-vdW": -0.4}, "tilt_of_each_tail_degrees": [13, 26], "thickness_Å": 12.4, "gauche_bonds_within_the_cell's_tails": 0, "each_molecule's_bonds_to_the_face_Å": ["C–C 1.59", "C–C 1.59"], "packings_relaxed_with_the_potential": 80, "DFT's_other_packings_above_it_eV_per_molecule": [0.02, 0.04]}, {"molecules_per_nm²": 4.56, "area_per_molecule_Å²": 21.9, "molecules_in_the_cell": 1, "k_points": "4×4", "energy_of_the_equation_per_molecule_eV": {"rev-vdW-DF2": -0.97, "r²SCAN+rVV10": -1.06, "optB88-vdW": -1.25, "BEEF-vdW": -0.41}, "energy_per_area_in_rev-vdW-DF2_eV_per_nm²": -4.4, "change_of_work_function_eV": {"rev-vdW-DF2": -0.44, "r²SCAN+rVV10": -0.4, "optB88-vdW": -0.42, "BEEF-vdW": -0.42}, "tilt_of_each_tail_degrees": [39], "thickness_Å": 10.8, "gauche_bonds_within_the_cell's_tails": 0, "each_molecule's_bonds_to_the_face_Å": ["C–C 1.59"], "packings_relaxed_with_the_potential": 65, "DFT's_other_packings_above_it_eV_per_molecule": [0.04, 0.08]}, {"molecules_per_nm²": 3.65, "area_per_molecule_Å²": 27.4, "molecules_in_the_cell": 1, "k_points": "3×4", "energy_of_the_equation_per_molecule_eV": {"rev-vdW-DF2": -0.87, "r²SCAN+rVV10": -0.94, "optB88-vdW": -1.12, "BEEF-vdW": -0.4}, "energy_per_area_in_rev-vdW-DF2_eV_per_nm²": -3.2, "change_of_work_function_eV": {"rev-vdW-DF2": -0.4, "r²SCAN+rVV10": -0.35, "optB88-vdW": -0.38, "BEEF-vdW": -0.38}, "tilt_of_each_tail_degrees": [51], "thickness_Å": 9.4, "gauche_bonds_within_the_cell's_tails": 0, "each_molecule's_bonds_to_the_face_Å": ["C–C 1.58"], "packings_relaxed_with_the_potential": 69, "DFT's_other_packings_above_it_eV_per_molecule": [0.0, 0.06]}], "between_the_densities": {"molecules_per_nm²_with_the_lowest_energy_per_molecule": {"rev-vdW-DF2": 4.56, "r²SCAN+rVV10": 4.56, "optB88-vdW": 4.56, "BEEF-vdW": 5.21}, "one_density_is_within_0.05_eV_of_the_lowest_in_every_method": true, "energy_of_each_added_molecule_eV": {"from 3.65 to 4.56 per nm²": {"rev-vdW-DF2": -1.4, "r²SCAN+rVV10": -1.6, "optB88-vdW": -1.8, "BEEF-vdW": -0.5}, "from 4.56 to 5.21 per nm²": {"rev-vdW-DF2": -0.8, "r²SCAN+rVV10": -0.8, "optB88-vdW": -1.0, "BEEF-vdW": -0.6}}, "note": "An added molecule's energy is a small difference between two layers, which magnifies their errors several times."}, "structure_of_one_layer": {"molecules_per_nm²": 3.65, "cell_Å": [[-6.288, 2.178, 0.0], [0.0, -4.357, 0.0], [0.0, 0.0, 42.0]], "atoms_Å": ["C -3.77 0.73 2.10 held", "H -3.77 0.73 1.00 held", "C -5.03 0.00 2.61 held", "C -2.52 -0.00 4.16", "C -3.78 -0.73 4.68", "C -1.26 -0.72 6.20", "C -2.50 -1.45 6.69", "H -2.42 -1.46 7.80", "C -5.03 -1.45 2.10 held", "H -5.03 -1.45 1.00 held", "C 0.00 0.00 2.61 held", "C -3.78 -2.18 4.16", "C -5.03 1.46 4.69", "C -2.51 -2.90 6.20", "C -3.76 0.73 6.71", "H -3.69 0.75 7.81", "C -1.26 -3.63 2.10 held", "H -1.26 -3.63 1.00 held", "C -2.52 0.00 2.61 held", "C 0.00 0.00 4.16", "C -1.26 -0.73 4.66", "C -5.03 1.45 6.25", "C -0.02 -1.46 6.71", "H -0.08 -1.45 7.80", "C -2.52 -1.45 2.10 held", "H -2.52 -1.45 1.00 held", "C -3.77 -2.18 2.61 held", "C -1.26 -2.18 4.16", "C -2.52 -2.90 4.66", "C -0.00 -2.91 6.24", "C -1.27 -3.63 6.69", "H -1.32 -3.64 7.80", "C 0.00 -1.45 2.10 held", "H 0.00 -1.45 1.00 held", "C -1.26 -2.18 2.61 held", "C -5.03 0.00 4.17", "C 0.01 -2.91 4.68", "C -3.77 -0.73 6.25", "C -5.05 -1.46 6.81", "C -4.93 -1.38 8.38", "C -5.81 -1.99 9.49", "C -5.24 -1.61 10.87", "C -3.80 -2.05 11.13", "C -3.34 -1.79 12.56", "C -1.88 -2.18 12.81", "C -1.40 -1.87 14.22", "C 0.05 -2.26 14.48", "C 0.51 -1.95 15.91", "C 1.97 -2.34 16.16", "H -3.93 -1.75 8.61", "H -4.88 -0.32 8.64", "H -6.86 -1.64 9.45", "H -5.86 -3.09 9.44", "H -5.89 -2.06 11.65", "H -5.32 -0.51 11.02", "H -3.69 -3.13 10.89", "H -3.11 -1.52 10.44", "H -3.99 -2.33 13.27", "H -3.47 -0.71 12.80", "H -1.23 -1.66 12.07", "H -1.75 -3.26 12.60", "H -2.06 -2.39 14.95", "H -1.53 -0.79 14.42", "H 0.71 -1.74 13.76", "H 0.18 -3.34 14.28", "H 0.37 -0.87 16.10", "H -0.15 -2.48 16.63", "H 2.29 -2.08 17.18", "H 2.64 -1.82 15.46", "H 2.12 -3.42 16.02"]}, "run_times": ["rev-vdW-DF2 relaxation of a molecule in VASP, with the learned potential PET-MAD-S choosing the steps, 2 runs (30 atoms): 286 to 336 s each on 32 vCPUs (AMD EPYC).", "single points of a molecule in VASP, in rev-vdW-DF2, optB88-vdW, BEEF-vdW (30 atoms): 298 s on 32 vCPUs (AMD EPYC).", "single points of a molecule in VASP, in r²SCAN+rVV10 (30 atoms): 506 s on 32 vCPUs (AMD EPYC).", "search over packings with the learned potential PET-MAD-S and D3 (116 atoms): 762 s on 32 vCPUs (AMD EPYC).", "rev-vdW-DF2 relaxation in VASP, with the learned potential PET-MAD-S choosing the steps, 11 runs (56 to 116 atoms): 248 to 1,103 s each on 32 vCPUs (AMD EPYC, Intel Xeon).", "single points in VASP, in rev-vdW-DF2, optB88-vdW, BEEF-vdW, 4 runs (56 to 116 atoms): 329 to 662 s each on 32 vCPUs (AMD EPYC, Intel Xeon).", "single points in VASP, in r²SCAN+rVV10, 6 runs (32 to 116 atoms): 206 to 548 s each on 32 vCPUs (AMD EPYC, Intel Xeon).", "single points in VASP, in rev-vdW-DF2, with spin, 3 runs (62 to 116 atoms): 183 to 455 s each on 32 vCPUs (AMD EPYC, Intel Xeon).", "search over packings with the learned potential PET-MAD-S and D3, 2 runs (62 to 70 atoms): 315 to 459 s each on 16 vCPUs (AMD EPYC).", "rev-vdW-DF2 relaxation in VASP, with the learned potential PET-MAD-S choosing the steps, 5 runs (32 to 40 atoms): 229 to 367 s each on 16 vCPUs (AMD EPYC, Intel Xeon).", "single points in VASP, in rev-vdW-DF2, optB88-vdW, BEEF-vdW, 2 runs (32 to 40 atoms): 402 to 403 s each on 16 vCPUs (AMD EPYC, Intel Xeon)."]}